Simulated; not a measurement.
{"formula": "FrRbNaSb", "space_group": "P-3m1", "property": "orbital make-up of the electronic states", "method": {"name": "r²SCAN+rVV10, with Löwdin's projections of the states", "program": "our DFT code", "known_error": "In our tests on 61 crystals, our DFT code and VASP agreed within 0.05 eV on a centre and 1 point on a share nine times in ten, but another choice of orbitals often changes a share by 10 to 60% of itself, and typically moves a centre by 0.1 eV, or by 0.3 for an early metal's d and 0.7 for a metal's p."}, "notes": ["Our DFT code projects the states on free atoms' orbitals, made orthogonal by Löwdin's method, and our own script averages over energy, so counts and shares are approximate.", "A shell's centre is the mean energy of the middle 80% of its filled states, over all its element's atoms, and its marks are the means around their 10% and 90% points. Its count includes its share of the bonds, so a formally empty shell has one too.", "Energies are from the valence-band top, and states are counted down to −17 eV. A shell may have gaps between its marks, so its centre is a mean and needn't be a level. Weight in a distant band can pull a mark far out, and the centre too.", "The shares of the highest filled and the lowest empty state are means over any states that are degenerate with them. Those within 0.3 eV can differ, since a flatter band nearby can outweigh that state.", "These states are calculated without spin–orbit coupling, which would split Rb 4p and Sb 5p.", "The remaining notes are on the crystal's structure and ground state.", "Nearly all the compounds of Fr from which the hull is built are copies of like elements' compounds, so a missing competing phase is likelier than usual.", "Without spin–orbit coupling, a narrow gap in r²SCAN+rVV10 of a compound of Sb, Te, Hg or Tl can be too wide as well as too narrow.", "With spin–orbit coupling a gap in r²SCAN+rVV10 is usually too narrow, so it needn't be nearer the real one than the gap without."], "caution": "Some of these results are doubtful; see the notes after them.", "structure": {"cell": {"a": 5.72, "c": 12.375}, "sites": [["Fr", "2d", "1/3", "2/3", 0.0953], ["Rb", "2d", "1/3", "2/3", 0.4192], ["Na", "2c", 0, 0, 0.2717], ["Sb", "2d", "1/3", "2/3", 0.732]], "relaxed_in": "r²SCAN+rVV10", "starting_structure": "a guess, made by putting other elements into another crystal's structure, with its cell estimated from like compounds, by learned potentials and a fit to DFT's volumes"}, "values": {"filled_shells": {"Rb 4p": {"electrons_per_atom": 6.0, "centre_eV": -12.01, "lower_mark_eV": -12.2, "upper_mark_eV": -11.8}, "Sb 5s": {"electrons_per_atom": 1.8, "centre_eV": -7.19, "lower_mark_eV": -8.0, "upper_mark_eV": -7.1}, "Sb 5p": {"electrons_per_atom": 4.7, "centre_eV": -0.4, "lower_mark_eV": -1.0, "upper_mark_eV": -0.1}}, "shares_within_0.3_eV_of_the_valence_band_top_percent": {"Sb 5p": 90, "the rest": 10}, "shares_within_0.3_eV_of_the_conduction_band_bottom_percent": {"Sb 5s": 19, "Sb 5p": 12, "the rest": 69}, "shares_of_the_highest_filled_state_percent": {"Sb 5p": 95, "the rest": 5}, "shares_of_the_lowest_empty_state_percent": {"Sb 5s": 23, "the rest": 77}}, "ground_state": {"method": "r²SCAN+rVV10", "program": "our DFT code", "energy_above_hull_meV_per_atom": 4, "magnetic_order": "none"}, "notes_on_the_results": {"notes": ["The highest energy at which Rb 4p holds most of the states is −11.82 eV, and the next band begins 2.60 eV above that.", "The rest of the states lies in shells that aren't named, such as most elements' outer s, or in no orbital, as between the atoms. At the conduction-band bottom it is so large that the named shells are a poor description. Most metals' empty p shells aren't projected on, so their neighbours' counts and shares take in part of that weight."]}, "run_times": {"this_property": ["Our DFT code, r²SCAN+rVV10 single point with density of states (8 atoms, 108 k-points, 605-point k-mesh for the density of states): 25 s on 16 vCPUs (Intel Xeon)."]}}